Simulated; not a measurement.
{"formula": "LaAgTeSe", "space_group": "P2_1/c", "property": "band gap", "method": {"name": "HSE06, without phonons or spin–orbit coupling, but for the values that name the coupling", "program": "dft", "known_error": "In our tests on 80 compounds of Cu or Ag, HSE06 missed the measured gap by 0.35 eV on average, and was usually too narrow."}, "notes": ["The change that spin–orbit coupling makes to the gap is from HSE06 made self-consistent with it."], "structure": {"cell": {"a": 6.791, "b": 7.99, "c": 7.862, "beta": 95.3}, "sites": [["Ag", "4e", 0.0506, 0.1728, 0.0324], ["La", "4e", 0.3396, 0.5331, 0.2164], ["Te", "4e", 0.1354, 0.5909, 0.7872], ["Se", "4e", 0.4269, 0.2273, 0.9965]], "relaxed_in": "r²SCAN+rVV10", "starting_structure": "a guess, made by putting other elements into another crystal's structure, and relaxing or resizing it with learned potentials"}, "values": {"band_gap_eV": 1.21, "gap_type": "direct", "valence_top_at": "Γ", "conduction_bottom_at": "Γ", "least_direct_gap_eV": 1.21, "band_gap_with_spin_orbit_eV": 1.0, "least_direct_gap_with_spin_orbit_eV": 1.0}, "ground_state": {"method": "r²SCAN+rVV10", "program": "dft", "energy_above_hull_meV_per_atom": 0, "band_gap_eV": 0.9, "band_gap_with_spin_orbit_eV": 0.74, "magnetic_order": "none"}, "run_times": {"this_property": ["HSE06 single point with band energies (16 atoms, 36 k-points, bands at 2 k-points): 47 s on 32 vCPUs (AMD EPYC).", "HSE06 single point (16 atoms, 36 k-points): 3.0 min on 32 vCPUs (AMD EPYC).", "HSE06 single point (16 atoms, 12 k-points): 18 s on 16 vCPUs (AMD EPYC).", "HSE06+SOC single point (16 atoms, 12 k-points): 92 s on 32 vCPUs (AMD EPYC).", "Together these used 2.9 vCPU-hours."]}}